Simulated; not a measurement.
{"material": "amorphous Al₅₂Si₂₇Mg₁₃Ti₈ oxide", "family": "silicate, aluminate and oxynitride glasses", "design": {"Al": 52, "Mg": 13, "Sr": 0, "La": 0, "Y": 0, "Sc": 0, "Ta": 0, "Ti": 8, "nitrogen": 0}, "nominal_atomic_percent": {"Al": 19.92, "Si": 10.35, "Mg": 4.98, "Ti": 3.06, "O": 61.69}, "method": "One small cell of this glass, which a learned potential quenched from the melt. r²SCAN in the DFT code relaxed the atoms without spin, in a cell whose volume the potential had set, and HSE06 was run on the result. A gap lies between a cell's highest filled and lowest empty levels at Γ, so tail and defect states count. The formation energy is from the elements' crystals and O₂ and N₂ molecules, with no correction. The quench is many orders of magnitude faster than any real melt's, and the glass has no hydrogen or pores, so a deposited film may be denser or lighter. This composition may crystallise or unmix when it is really melted.", "check_against_measurements": "None of these values has been checked against measurements.", "atoms_in_the_cell": {"Al": 16, "Mg": 4, "O": 50, "Si": 8, "Ti": 3}, "shows_crystalline_order": false, "formation_energy_ev_per_atom": -3.071, "r2scan_gap_ev": 3.309, "hse06_gap_ev": 4.648, "relaxation": {"converged": true, "steps": 7, "energy_change_ev": -0.107, "largest_force_left_ev_per_angstrom": 0.038}, "structure_from_the_learned_potential": {"cubic_cell_side_angstrom": 10.076, "positions_angstrom": {"Al": [[0.945, 6.318, 5.247], [3.805, 1.684, 1.62], [1.383, 9.633, 1.707], [9.792, 4.922, 0.186], [4.586, 9.492, 2.658], [3.063, 7.609, 7.128], [5.067, 4.648, 4.486], [6.006, 6.874, 6.739], [0.188, 4.516, 2.97], [4.157, 4.363, 6.988], [1.261, 6.991, 2.199], [6.807, 1.038, 1.045], [1.557, 5.651, 8.158], [9.859, 0.899, 8.273], [2.153, 2.854, 9.245], [4.864, 2.2, 8.736]], "Mg": [[0.098, 3.302, 5.913], [2.237, 9.12, 4.721], [7.531, 2.857, 8.421], [8.817, 5.89, 7.097]], "O": [[2.944, 3.075, 7.658], [2.679, 1.42, 5.127], [8.457, 2.045, 4.95], [4.233, 9.333, 4.365], [5.508, 3.573, 7.871], [4.413, 0.945, 7.538], [9.403, 7.034, 5.407], [0.025, 5.89, 1.59], [6.956, 7.659, 5.557], [2.879, 6.704, 1.468], [9.247, 2.019, 9.55], [8.81, 4.439, 3.949], [10.058, 3.525, 1.439], [7.546, 6.922, 0.71], [1.889, 7.518, 8.463], [4.929, 5.477, 2.997], [9.888, 6.455, 8.93], [6.338, 3.522, 4.459], [3.253, 5.758, 7.634], [6.288, 1.731, 9.62], [3.606, 3.873, 5.179], [8.027, 1.961, 1.817], [3.11, 0.007, 1.766], [5.357, 0.911, 2.072], [5.238, 5.525, 5.994], [1.603, 1.209, 8.907], [1.242, 5.836, 3.624], [8.767, 9.562, 5.191], [3.662, 2.46, 0.049], [0.584, 1.632, 6.769], [0.697, 5.187, 6.637], [5.518, 8.075, 2.02], [4.803, 8.118, 7.09], [1.311, 8.564, 3.099], [3.289, 2.747, 2.844], [0.848, 8.295, 0.658], [7.073, 6.466, 8.094], [9.841, 9.212, 8.474], [1.104, 3.34, 4.191], [5.479, 5.622, 0.054], [8.089, 4.627, 9.617], [1.222, 4.353, 9.352], [8.236, 1.119, 7.387], [2.261, 7.336, 5.601], [7.439, 9.5, 0.996], [2.713, 9.476, 6.674], [8.002, 7.955, 3.161], [6.371, 0.438, 5.668], [0.469, 0.972, 1.586], [8.253, 4.063, 6.459]], "Si": [[0.486, 7.988, 9.177], [7.967, 0.759, 5.835], [9.453, 2.032, 1.115], [7.215, 8.129, 1.741], [7.847, 3.586, 4.899], [2.644, 2.831, 4.302], [8.288, 8.055, 4.781], [7.011, 5.882, 9.638]], "Ti": [[2.375, 1.207, 7.055], [4.592, 6.35, 1.528], [4.785, 9.8, 6.151]]}}, "structure_relaxed_by_dft": {"cubic_cell_side_angstrom": 10.076, "positions_angstrom": {"Al": [[0.958, 6.297, 5.237], [3.802, 1.682, 1.605], [1.36, 9.621, 1.718], [9.786, 4.922, 0.192], [4.576, 9.512, 2.668], [3.066, 7.603, 7.124], [5.069, 4.708, 4.498], [6.01, 6.899, 6.744], [0.2, 4.499, 2.978], [4.149, 4.346, 6.996], [1.275, 6.974, 2.2], [6.815, 1.053, 1.044], [1.544, 5.659, 8.157], [9.841, 0.904, 8.265], [2.147, 2.844, 9.215], [4.87, 2.181, 8.735]], "Mg": [[0.103, 3.294, 5.878], [2.244, 9.065, 4.725], [7.511, 2.878, 8.385], [8.822, 5.867, 7.1]], "O": [[2.927, 3.055, 7.629], [2.752, 1.463, 5.163], [8.402, 2.032, 4.938], [4.205, 9.341, 4.363], [5.503, 3.538, 7.849], [4.38, 0.921, 7.559], [9.43, 7.048, 5.403], [0.015, 5.88, 1.609], [6.961, 7.604, 5.522], [2.92, 6.734, 1.475], [9.238, 2.035, 9.536], [8.88, 4.429, 4.051], [0.006, 3.515, 1.438], [7.54, 6.936, 0.722], [1.883, 7.527, 8.443], [4.941, 5.514, 2.993], [9.909, 6.453, 8.933], [6.335, 3.572, 4.455], [3.244, 5.746, 7.646], [6.299, 1.727, 9.608], [3.61, 3.92, 5.167], [8.021, 2.0, 1.812], [3.088, 0.017, 1.784], [5.354, 0.91, 2.05], [5.24, 5.535, 6.032], [1.595, 1.199, 8.878], [1.27, 5.808, 3.617], [8.734, 9.551, 5.197], [3.648, 2.447, 0.03], [0.559, 1.606, 6.737], [0.685, 5.181, 6.633], [5.535, 8.11, 2.023], [4.793, 8.137, 7.08], [1.296, 8.545, 3.109], [3.319, 2.751, 2.837], [0.852, 8.274, 0.662], [7.074, 6.476, 8.1], [9.836, 9.215, 8.485], [1.137, 3.305, 4.175], [5.461, 5.658, 0.027], [8.077, 4.646, 9.626], [1.21, 4.346, 9.34], [8.215, 1.105, 7.39], [2.288, 7.3, 5.596], [7.492, 9.527, 1.025], [2.677, 9.469, 6.663], [8.031, 7.948, 3.155], [6.357, 0.411, 5.711], [0.445, 0.958, 1.57], [8.228, 4.021, 6.505]], "Si": [[0.491, 7.997, 9.176], [7.957, 0.751, 5.839], [9.441, 2.039, 1.102], [7.244, 8.153, 1.747], [7.832, 3.58, 4.932], [2.684, 2.846, 4.3], [8.296, 8.039, 4.774], [7.002, 5.901, 9.647]], "Ti": [[2.346, 1.181, 7.048], [4.628, 6.395, 1.538], [4.76, 9.831, 6.158]]}}, "run_times": ["a learned potential's quench at 7 K/ps in LAMMPS, 4 melts to a run, 4 runs (399 to 402 atoms): 3,214 to 5,172 s each on 4 vCPUs (AMD EPYC, Intel Xeon).", "a learned potential's quench of 6 small cells in LAMMPS (81 atoms): 313 s on 4 vCPUs (AMD EPYC).", "r²SCAN relaxation, 6 runs (78 to 81 atoms): 20 to 57 s each on 16 vCPUs (AMD EPYC, Intel Xeon).", "r²SCAN single point, 6 runs (78 to 81 atoms): 7 to 11 s each on 16 vCPUs (AMD EPYC).", "HSE06 single point, 6 runs (78 to 81 atoms): 13 to 31 s each on 16 vCPUs (AMD EPYC, Intel Xeon)."]}